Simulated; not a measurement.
{"formula": "Ta4CP2", "space_group": "P-62m", "property": "orbital make-up of the electronic states", "method": {"name": "r²SCAN, with Löwdin's projections of the states", "program": "our DFT code", "known_error": "In our tests on 61 crystals, our DFT code and VASP agreed within 0.05 eV on a centre and 1 point on a share nine times in ten, but another choice of orbitals often changes a share by 10 to 60% of itself, and typically moves a centre by 0.1 eV, or by 0.3 for an early metal's d and 0.7 for a metal's p."}, "notes": ["Our DFT code projects the states on free atoms' orbitals, made orthogonal by Löwdin's method, and our own script averages over energy, so counts and shares are approximate.", "A shell's centre is the mean energy of the middle 80% of its filled states, over all its element's atoms, and its marks are the means around their 10% and 90% points. Its count includes its share of the bonds, so a formally empty shell has one too.", "Energies are from the Fermi level, and states are counted down to −17 eV. A shell may have gaps between its marks, so its centre is a mean and needn't be a level. Weight in a distant band can pull a mark far out, and the centre too.", "Densities of states are of both spins, and are converged to about 5%, except beside narrow peaks and in dips. Those at the Fermi level are averaged over about 0.1 eV, so beside a steep edge they take in its tail.", "The rest of the states lies in shells that aren't named, such as most elements' outer s, or in no orbital, as between the atoms. Most metals' empty p shells aren't projected on, so their neighbours' counts and shares take in part of that weight.", "These states are calculated without spin–orbit coupling, which would split Ta 5d."], "values": {"filled_shells": {"Ta 5d": {"electrons_per_atom": 4.1, "centre_eV": -3.66, "lower_mark_eV": null, "upper_mark_eV": -0.9}, "C 2p": {"electrons_per_atom": 3.3, "centre_eV": -5.24, "lower_mark_eV": -7.1, "upper_mark_eV": -3.2}, "P 3p": {"electrons_per_atom": 3.6, "centre_eV": -5.29, "lower_mark_eV": -7.5, "upper_mark_eV": -2.9}}, "states_at_the_fermi_level_per_eV_per_atom": 0.48, "mean_states_per_eV_per_atom_in_ranges_from_the_fermi_level": {"−1.5 to 0 eV": 0.33, "−0.3 to 0 eV": 0.37, "0 to 0.3 eV": 0.42, "0 to 1.5 eV": 0.47}, "shares_at_the_fermi_level_percent": {"Ta 5d": 80, "P 3p": 6, "C 2p": 4, "the rest": 9}, "states_at_the_fermi_level_per_eV_per_atom_of_its_element": {"Ta 5d": 0.67, "C 2p": 0.15, "P 3p": 0.11}}, "structure": {"cell": {"a": 10.21, "c": 3.328}, "sites": [["Ta", "3f", 0.1848, 0, 0], ["Ta", "3f", 0.4683, 0, 0], ["Ta", "6k", 0.2085, 0.755, 0.5], ["C", "3g", 0.3286, 0, 0.5], ["P", "1b", 0, 0, 0.5], ["P", "2c", "1/3", "2/3", 0], ["P", "3f", 0.7191, 0, 0]], "relaxed_in": "r²SCAN", "starting_structure": "a guess, made by putting other elements into another crystal's structure, and relaxing or resizing it with learned potentials"}, "ground_state": {"method": "r²SCAN", "program": "our DFT code", "energy_above_hull_meV_per_atom": 72, "magnetic_order": "none"}, "notes_on_the_results": {"notes": ["Part of Ta 5d lies far down, among the s bands, which pull its lower mark down to −8.9 eV, so that isn't given as a value.", "Within 1.5 eV of the Fermi level the density of states, per eV and atom and averaged over about 0.1 eV, is highest (0.57) at the upper end of that range. Within 1.5 eV of the Fermi level it is lowest (0.22) at −0.90 eV."]}, "run_times": {"this_property": ["Our DFT code, r²SCAN single point with density of states (21 atoms, 176 k-points, 1,280-point k-mesh for the density of states): 94 s on 16 vCPUs (Intel Xeon)."]}}